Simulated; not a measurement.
{"material": "P4₂/mmc PtS(101) on F-43m BP(110)", "family": "junctions of semiconductors and insulators", "design": {"substrate": "BP", "film": "PtS", "fit": 1}, "method": "One abrupt interface between two stoichiometric slabs in vacuum, at 0 K, with the film strained to the substrate. Indices are on the axes of each space group's standard setting. Each crystal was relaxed beforehand in r²SCAN+rVV10 in VASP. The learned potential PET-MAD ranked its faces and endings, and with D3 chose the arrangement, and but for magnetic metals and some other magnets set the film's thinning and inner displacements and each slab's far face, which DFT holds as they are. r²SCAN+rVV10 in our DFT code (PAW, 480 eV, dipole correction) relaxed up to 6 Å on each side of the interface, and the same atoms of each slab alone, for up to three pairs of endings. The values are those of the pair with the highest work of separation less the cost of its two cuts, which is the potential's less what the bare slabs gain in DFT. Band edges are those of the unstrained bulk crystals in HSE06, plus any spin–orbit shift from r²SCAN in VASP, lined up by the atoms' potentials in each slab's middle, and followed to the interface along any field there.", "check_against_measurements": {"summary": "The valence offsets were compared with published measurements on 103 pairs, whatever face was measured, and the conduction offsets on 40, many of them derived from measured gaps. They were 0.91 and 0.93 eV off (root mean square). Half of the valence offsets were within 0.38 eV, but 19 missed by over 1 eV, and the worst by 3.9 eV. Sorted afterwards, those with a face that is said to be made neutral by a partly filled plane, or with a warning of a field, did no better than predicting no change, and those with a gap of over 6 eV were about 1.2 eV off. The work and the dipole are unchecked. About a fifth of the library was added after this comparison: most of its magnets, ordered alloys and semimetals, every crystal of over 24 atoms, and those with Pr, Nd or a noble gas.", "properties": {"valence offset": {"bar": "missed, with a mean error in a change of 0.92 eV, against a bar of 0.35 and 1.76 for predicting no change", "least_change_taken_as_resolved": "0.95 eV"}, "conduction offset": {"bar": "missed, with a mean error in a change of 0.70 eV, against a bar of 0.35 and 1.42 for predicting no change", "least_change_taken_as_resolved": "0.95 eV"}}}, "known_limit": "Our DFT code often warns that a k-mesh, which is shifted off Γ, lacks the crystal's symmetry. For 107 bulk crystals with that warning, the HSE06 gaps were within 0.1 eV of VASP's. Its effect on the slabs is untested.", "warnings": ["Nothing tests how far the two crystals would react in time, or whether this interface could be grown. Other faces, endings or oxygen contents can give very different values."], "substrate": {"formula": "BP", "space_group": "F-43m", "lattice_lengths_A": [4.527, 4.527, 4.527], "face": "(110)", "cells_in_the_ending": 1, "outer_planes_before_relaxing": "BP, BP at 1.6 Å", "on_the_relaxed_bare_face": "each element's outermost atom lies at a depth of 0.0 Å for P and 0.5 Å for B", "hse06_gap_eV": 1.95, "r2scan_rvv10_gap_without_spin_orbit_coupling_eV": 1.38, "spin_orbit_coupling_included": false, "bare_ionisation_energy_eV": 6.09, "bare_electron_affinity_eV": 4.14}, "film": {"formula": "PtS", "space_group": "P4_2/mmc", "lattice_lengths_A": [3.476, 3.476, 6.121], "face": "(101)", "cells_in_the_ending": 1, "outer_planes_before_relaxing": "S, Pt₂ at 0.8 Å, S at 1.5 Å", "on_the_relaxed_bare_face": "each element's outermost atom lies at a depth of 0.0 Å for S and 0.9 Å for Pt", "note": "The lattice lengths are the unstrained crystal's, and the bare levels the strained film's.", "hse06_gap_eV": 1.57, "r2scan_rvv10_gap_without_spin_orbit_coupling_eV": 0.8, "spin_orbit_coupling_included": true, "bare_ionisation_energy_eV": 6.1, "bare_electron_affinity_eV": 4.53}, "fit": "3 cells of PtS(101) on 5 of BP(110), with [1-1-1] along [1-11], in 72.5 Å² and 236 atoms; the film is strained by +2.7% and −3.9% in the plane and +1.7% along its normal", "values": {"valence_offset_eV": 0.31, "conduction_offset_eV": -0.08, "work_of_separation_J_per_m2": 1.38, "shortest_distance_across_A": 1.92, "interface_dipole_eV": 0.32, "alignment": "between types I and II, as the two conduction edges are nearly level"}, "standard_errors": {}, "definitions": {"valence_offset_eV": "The film's valence edge less the substrate's.", "conduction_offset_eV": "The film's conduction edge less the substrate's.", "work_of_separation_J_per_m2": "The energy to part the interface into two relaxed slabs, with the film still strained.", "shortest_distance_across_A": "The shortest distance between an atom of the substrate and one of the film.", "interface_dipole_eV": "How far joining raises the film's levels against the substrate's, from where a common vacuum level puts them."}, "search": ["the learned potential PET-MAD, with D3's dispersion, relaxed 32 placings, and has a work of separation of 1.67 J/m² for this one", "BP ends, before relaxing and in one cell of its face, in BP, BP at 1.6 Å", "PtS ends, before relaxing and in one cell of its face, in S, Pt₂ at 0.8 Å, S at 1.5 Å"], "other_endings": [], "bonding": "shortest distance across 1.92 Å (S–B, the film's atom first); contacts within 1.17 times their covalent radii and 0.7 Å of both atoms' shortest: S–B 2.8 per nm² at 1.92–1.97 Å, S–P 1.4 per nm² at 2.09 Å, Pt–B 1.4 per nm² at 2.27 Å, Pt–P 4.1 per nm² at 2.29–2.39 Å", "structure": {"cell_A": [[-6.402, 4.527, 0.0], [-3.201, -9.054, 0.0], [0.0, 0.0, 60.48]], "symbols": "B P B P B P B P B P B P B P B P B P B P B P B P B P B P B P B P B P B P B P B P B P B P B P B P B P B P B P B P B P B P B P B P B P B P B P B P B P B P B P B P B P B P B P B P B P B P B P B P B P B P B P B P B P B P B P B P B P B P B P B P B P B P B P B P B P B P B P B P B P B P S Pt Pt S S Pt Pt S S Pt Pt S S Pt Pt S S Pt Pt S S Pt Pt S S Pt Pt S S Pt Pt S S Pt Pt S S Pt Pt S S Pt Pt S S Pt Pt S S Pt Pt S S Pt Pt S S Pt Pt S S Pt Pt S S Pt Pt S S Pt Pt S S Pt Pt S S Pt Pt S S Pt Pt S S Pt Pt S S Pt Pt S S Pt Pt S", "substrate_atoms": 140, "positions_from_the_learned_potential_A": [[-4.8, -2.5, 7.94], [-6.4, -3.44, 7.47], [-6.4, -4.52, 9.19], [-4.8, -1.1, 9.21], [-4.8, -2.26, 10.82], [-6.4, -3.4, 10.81], [-6.4, -4.53, 12.42], [-4.8, -1.13, 12.42], [-4.8, -2.26, 14.02], [-6.4, -3.4, 14.02], [-6.4, -4.53, 15.62], [-4.8, -1.13, 15.62], [-4.8, -2.26, 17.22], [-6.4, -3.4, 17.22], [-6.4, -4.53, 18.82], [-4.8, -1.13, 18.82], [-4.8, -2.26, 20.42], [-6.4, -3.4, 20.42], [-6.4, -4.53, 22.02], [-4.8, -1.13, 22.02], [-4.8, -2.26, 23.63], [-6.4, -3.39, 23.63], [-6.4, -4.53, 25.23], [-4.82, -1.13, 25.24], [-4.81, -2.27, 26.83], [-6.38, -3.43, 26.87], [-6.3, -4.74, 28.35], [-4.82, -1.18, 28.49], [-4.8, 2.03, 7.94], [-6.4, 1.09, 7.47], [-6.4, 0.0, 9.19], [-8.0, -5.63, 9.21], [-4.8, 2.26, 10.82], [-6.4, 1.13, 10.81], [-6.4, 0.0, 12.42], [-4.8, 3.4, 12.42], [-4.8, 2.26, 14.02], [-6.4, 1.13, 14.02], [-6.4, 0.0, 15.62], [-8.0, -5.66, 15.62], [-4.8, 2.26, 17.22], [-6.4, 1.13, 17.22], [-6.4, 0.0, 18.82], [-4.8, 3.4, 18.82], [-4.8, 2.26, 20.42], [-6.4, 1.13, 20.42], [-6.4, 0.0, 22.02], [-8.0, -5.66, 22.02], [-4.8, 2.25, 23.6], [-6.41, 1.14, 23.62], [-6.42, 0.01, 25.22], [-4.8, 3.39, 25.18], [-4.82, 2.24, 26.76], [-6.43, 1.18, 26.84], [-6.38, -0.21, 28.12], [-8.07, -5.6, 28.24], [-1.6, -2.5, 7.94], [-3.2, -3.44, 7.47], [-3.2, -4.52, 9.19], [-1.6, -1.1, 9.21], [-1.6, -2.26, 10.82], [-3.2, -3.4, 10.81], [-3.2, -4.53, 12.42], [-1.6, -1.13, 12.42], [-1.6, -2.26, 14.02], [-3.2, -3.4, 14.02], [-3.2, -4.53, 15.62], [-1.6, -1.13, 15.62], [-1.6, -2.26, 17.22], [-3.2, -3.4, 17.22], [-3.2, -4.53, 18.82], [-1.6, -1.13, 18.82], [-1.6, -2.26, 20.42], [-3.2, -3.4, 20.42], [-3.2, -4.53, 22.02], [-1.6, -1.13, 22.02], [-1.61, -2.26, 23.63], [-3.2, -3.39, 23.61], [-3.19, -4.52, 25.21], [-1.6, -1.12, 25.23], [-1.63, -2.2, 26.88], [-3.21, -3.35, 26.77], [-3.15, -4.51, 28.27], [-1.67, -0.9, 28.49], [-4.8, -7.02, 7.94], [-3.2, 1.09, 7.47], [-3.2, 0.0, 9.19], [-4.8, -5.63, 9.21], [-4.8, -6.79, 10.82], [-3.2, 1.13, 10.81], [-3.2, 0.0, 12.42], [-4.8, -5.66, 12.42], [-4.8, -6.79, 14.02], [-3.2, 1.13, 14.02], [-3.2, 0.0, 15.62], [-4.8, -5.66, 15.62], [-4.8, -6.79, 17.22], [-3.2, 1.13, 17.22], [-3.2, 0.0, 18.82], [-4.8, -5.66, 18.82], [-4.8, -6.79, 20.42], [-3.2, 1.13, 20.42], [-3.2, 0.0, 22.02], [-4.8, -5.66, 22.02], [-4.81, -6.79, 23.61], [-3.2, 1.12, 23.64], [-3.21, -0.01, 25.26], [-4.8, -5.65, 25.2], [-4.79, -6.85, 26.74], [-3.22, 1.13, 26.88], [-3.36, 0.11, 28.58], [-4.67, -5.83, 28.36], [-8.0, -2.5, 7.94], [-3.2, -7.97, 7.47], [-3.2, -9.05, 9.19], [-8.0, -1.1, 9.21], [-8.0, -2.26, 10.82], [-3.2, -7.93, 10.81], [0.0, 0.0, 12.42], [-8.0, -1.13, 12.42], [-8.0, -2.26, 14.02], [-3.2, -7.92, 14.02], [0.0, 0.0, 15.62], [-8.0, -1.13, 15.62], [-8.0, -2.26, 17.22], [-3.2, -7.92, 17.22], [0.0, 0.0, 18.82], [-8.0, -1.13, 18.82], [-8.0, -2.26, 20.42], [-3.2, -7.92, 20.42], [0.0, 0.0, 22.02], [-8.0, -1.13, 22.02], [-8.0, -2.26, 23.63], [-3.2, -7.91, 23.59], [-6.39, 4.51, 25.15], [-7.99, -1.14, 25.24], [-7.97, -2.31, 26.85], [-3.19, -7.88, 26.71], [-0.05, -0.08, 28.05], [-8.0, -1.12, 28.44], [-4.58, -6.59, 53.01], [-2.45, 0.58, 52.16], [-5.59, -4.78, 52.14], [-0.28, 0.16, 51.43], [-5.36, -5.19, 49.94], [-3.21, 1.96, 49.17], [-6.41, 4.24, 49.16], [-4.27, -7.47, 48.35], [-6.15, -3.76, 46.91], [-7.21, -5.65, 46.1], [-4.01, -7.91, 46.1], [-5.06, -6.03, 45.28], [-3.73, -8.32, 43.83], [-1.59, -1.16, 43.02], [-4.79, -6.44, 43.02], [-5.84, -4.56, 42.21], [-4.51, -6.85, 40.76], [-2.37, 0.31, 39.95], [-5.57, -4.97, 39.95], [-0.22, -0.07, 39.14], [-5.29, -5.38, 37.69], [-3.15, 1.79, 36.88], [-6.35, 4.05, 36.88], [-4.2, -7.65, 36.07], [-6.1, -3.93, 34.63], [-7.16, -5.82, 33.78], [-4.01, -8.11, 33.79], [-5.01, -6.21, 32.99], [-3.78, -8.56, 31.52], [-1.37, -1.63, 30.69], [-4.79, -6.5, 30.63], [-5.94, -4.59, 30.22], [-4.58, 0.95, 53.01], [-5.65, -0.93, 52.16], [-5.59, 2.77, 52.14], [-3.48, -1.35, 51.43], [-5.36, 2.36, 49.94], [-6.41, 0.45, 49.17], [-3.21, -1.8, 49.16], [-4.27, 0.08, 48.35], [-6.15, 3.79, 46.91], [-7.21, 1.9, 46.1], [-4.01, -0.37, 46.1], [-5.06, 1.52, 45.28], [-3.73, -0.78, 43.83], [-4.79, -2.67, 43.02], [-4.79, 1.11, 43.02], [-5.84, 2.99, 42.21], [-4.51, 0.69, 40.76], [-5.57, -1.2, 39.95], [-5.57, 2.58, 39.95], [-3.42, -1.57, 39.14], [-5.29, 2.17, 37.69], [-6.35, 0.28, 36.88], [-3.15, -1.98, 36.88], [-4.2, -0.1, 36.07], [-6.1, 3.6, 34.6], [-7.14, 1.74, 33.67], [-3.86, -0.53, 33.81], [-4.94, 1.31, 32.91], [-3.44, -1.05, 31.6], [-4.79, -2.74, 30.79], [-4.12, 0.84, 30.56], [-5.41, 2.59, 30.1], [-7.78, -0.56, 53.01], [-8.85, -2.44, 52.16], [-2.39, -3.27, 52.14], [-6.69, -2.86, 51.43], [-2.15, -3.68, 49.94], [-3.21, -5.58, 49.17], [-6.41, -3.31, 49.16], [-7.47, -1.43, 48.35], [-2.95, -2.25, 46.91], [-4.01, -4.14, 46.1], [-7.21, -1.87, 46.1], [-1.86, -4.52, 45.28], [-6.93, -2.29, 43.83], [-7.99, -4.18, 43.02], [-7.99, -0.4, 43.02], [-2.64, -3.05, 42.21], [-7.71, -0.81, 40.76], [-8.77, -2.7, 39.95], [-2.37, -3.46, 39.95], [-6.62, -3.08, 39.14], [-2.09, -3.87, 37.69], [-3.15, -5.76, 36.88], [-6.35, -3.49, 36.88], [-7.41, -1.61, 36.07], [-2.85, -2.42, 34.61], [-3.97, -4.29, 33.79], [-7.15, -2.01, 33.87], [-1.84, -4.7, 33.0], [-6.93, -2.45, 31.68], [-7.96, -4.42, 31.12], [-8.15, -0.82, 30.78], [-2.81, -3.54, 29.93]], "relaxed_positions_A": [[-4.8, -2.5, 7.94], [-6.4, -3.44, 7.47], [-6.4, -4.52, 9.19], [-4.8, -1.1, 9.21], [-4.8, -2.26, 10.82], [-6.4, -3.4, 10.81], [-6.4, -4.53, 12.42], [-4.8, -1.13, 12.42], [-4.8, -2.26, 14.02], [-6.4, -3.4, 14.02], [-6.4, -4.53, 15.62], [-4.8, -1.13, 15.62], [-4.8, -2.26, 17.22], [-6.4, -3.4, 17.22], [-6.4, -4.53, 18.82], [-4.8, -1.13, 18.82], [-4.8, -2.26, 20.42], [-6.4, -3.4, 20.42], [-6.4, -4.53, 22.02], [-4.8, -1.13, 22.02], [-4.8, -2.26, 23.62], [-6.4, -3.4, 23.64], [-6.4, -4.53, 25.25], [-4.82, -1.14, 25.24], [-4.83, -2.27, 26.82], [-6.38, -3.44, 26.9], [-6.32, -4.77, 28.38], [-4.82, -1.19, 28.5], [-4.8, 2.03, 7.94], [-6.4, 1.09, 7.47], [-6.4, 0.0, 9.19], [-8.0, -5.63, 9.21], [-4.8, 2.26, 10.82], [-6.4, 1.13, 10.81], [-6.4, 0.0, 12.42], [-4.8, 3.4, 12.42], [-4.8, 2.26, 14.02], [-6.4, 1.13, 14.02], [-6.4, 0.0, 15.62], [-8.0, -5.66, 15.62], [-4.8, 2.26, 17.22], [-6.4, 1.13, 17.22], [-6.4, 0.0, 18.82], [-4.8, 3.4, 18.82], [-4.8, 2.26, 20.42], [-6.4, 1.13, 20.42], [-6.4, 0.0, 22.02], [-8.0, -5.66, 22.02], [-4.8, 2.25, 23.6], [-6.41, 1.13, 23.62], [-6.41, -0.0, 25.22], [-4.8, 3.39, 25.18], [-4.81, 2.23, 26.74], [-6.42, 1.17, 26.83], [-6.37, -0.23, 28.11], [-8.05, -5.65, 28.26], [-1.6, -2.5, 7.94], [-3.2, -3.44, 7.47], [-3.2, -4.52, 9.19], [-1.6, -1.1, 9.21], [-1.6, -2.26, 10.82], [-3.2, -3.4, 10.81], [-3.2, -4.53, 12.42], [-1.6, -1.13, 12.42], [-1.6, -2.26, 14.02], [-3.2, -3.4, 14.02], [-3.2, -4.53, 15.62], [-1.6, -1.13, 15.62], [-1.6, -2.26, 17.22], [-3.2, -3.4, 17.22], [-3.2, -4.53, 18.82], [-1.6, -1.13, 18.82], [-1.6, -2.26, 20.42], [-3.2, -3.4, 20.42], [-3.2, -4.53, 22.02], [-1.6, -1.13, 22.02], [-1.6, -2.26, 23.63], [-3.2, -3.4, 23.62], [-3.2, -4.52, 25.23], [-1.61, -1.13, 25.24], [-1.62, -2.22, 26.88], [-3.22, -3.36, 26.81], [-3.18, -4.52, 28.34], [-1.65, -0.97, 28.49], [-4.8, -7.02, 7.94], [-3.2, 1.09, 7.47], [-3.2, 0.0, 9.19], [-4.8, -5.63, 9.21], [-4.8, -6.79, 10.82], [-3.2, 1.13, 10.81], [-3.2, 0.0, 12.42], [-4.8, -5.66, 12.42], [-4.8, -6.79, 14.02], [-3.2, 1.13, 14.02], [-3.2, 0.0, 15.62], [-4.8, -5.66, 15.62], [-4.8, -6.79, 17.22], [-3.2, 1.13, 17.22], [-3.2, 0.0, 18.82], [-4.8, -5.66, 18.82], [-4.8, -6.79, 20.42], [-3.2, 1.13, 20.42], [-3.2, 0.0, 22.02], [-4.8, -5.66, 22.02], [-4.8, -6.79, 23.62], [-3.2, 1.12, 23.64], [-3.21, -0.01, 25.25], [-4.8, -5.66, 25.22], [-4.79, -6.84, 26.76], [-3.22, 1.12, 26.88], [-3.33, 0.06, 28.53], [-4.68, -5.84, 28.4], [-8.0, -2.5, 7.94], [-3.2, -7.97, 7.47], [-3.2, -9.05, 9.19], [-8.0, -1.1, 9.21], [-8.0, -2.26, 10.82], [-3.2, -7.93, 10.81], [0.0, 0.0, 12.42], [-8.0, -1.13, 12.42], [-8.0, -2.26, 14.02], [-3.2, -7.92, 14.02], [0.0, 0.0, 15.62], [-8.0, -1.13, 15.62], [-8.0, -2.26, 17.22], [-3.2, -7.92, 17.22], [0.0, 0.0, 18.82], [-8.0, -1.13, 18.82], [-8.0, -2.26, 20.42], [-3.2, -7.92, 20.42], [0.0, 0.0, 22.02], [-8.0, -1.13, 22.02], [-8.0, -2.26, 23.64], [-3.2, -7.92, 23.61], [-6.39, 4.51, 25.17], [-8.0, -1.14, 25.26], [-7.98, -2.3, 26.89], [-3.19, -7.89, 26.74], [-0.04, -0.12, 28.06], [-8.0, -1.11, 28.51], [-4.72, -6.69, 53.13], [-2.59, 0.48, 52.28], [-5.73, -4.87, 52.26], [-0.42, 0.07, 51.55], [-5.5, -5.28, 50.06], [-3.35, 1.87, 49.29], [-6.55, 4.15, 49.28], [-4.41, -7.56, 48.47], [-6.29, -3.85, 47.03], [-7.35, -5.74, 46.22], [-4.15, -8.0, 46.22], [-5.2, -6.12, 45.4], [-3.87, -8.42, 43.95], [-1.73, -1.25, 43.14], [-4.93, -6.53, 43.14], [-5.98, -4.65, 42.33], [-4.65, -6.94, 40.88], [-2.51, 0.22, 40.07], [-5.71, -5.06, 40.07], [-0.36, -0.16, 39.26], [-5.43, -5.47, 37.81], [-3.29, 1.69, 37.0], [-6.49, 3.96, 37.0], [-4.34, -7.74, 36.19], [-6.24, -4.05, 34.75], [-7.3, -5.94, 33.89], [-4.16, -8.24, 33.86], [-5.16, -6.34, 33.05], [-3.93, -8.72, 31.54], [-1.72, -1.68, 30.66], [-4.9, -6.6, 30.66], [-6.05, -4.71, 30.28], [-4.72, 0.86, 53.13], [-5.79, -1.03, 52.28], [-5.73, 2.67, 52.26], [-3.62, -1.44, 51.55], [-5.5, 2.27, 50.06], [-6.55, 0.36, 49.29], [-3.35, -1.89, 49.28], [-4.41, -0.02, 48.47], [-6.29, 3.69, 47.03], [-7.35, 1.8, 46.22], [-4.15, -0.46, 46.22], [-5.2, 1.42, 45.4], [-3.87, -0.87, 43.95], [-4.93, -2.76, 43.14], [-4.93, 1.01, 43.14], [-5.98, 2.9, 42.33], [-4.65, 0.6, 40.88], [-5.71, -1.29, 40.07], [-5.71, 2.49, 40.07], [-3.56, -1.67, 39.26], [-5.43, 2.07, 37.81], [-6.49, 0.18, 37.0], [-3.29, -2.08, 37.0], [-4.34, -0.2, 36.19], [-6.25, 3.49, 34.72], [-7.28, 1.59, 33.89], [-4.05, -0.63, 33.94], [-5.11, 1.22, 33.01], [-3.66, -1.2, 31.8], [-4.94, -2.94, 31.0], [-4.08, 0.71, 30.58], [-5.38, 2.41, 30.02], [-7.92, -0.65, 53.13], [-8.99, -2.53, 52.28], [-2.53, -3.36, 52.26], [-6.83, -2.95, 51.55], [-2.29, -3.77, 50.06], [-3.35, -5.67, 49.29], [-6.55, -3.4, 49.28], [-7.61, -1.53, 48.47], [-3.09, -2.34, 47.03], [-4.15, -4.23, 46.22], [-7.35, -1.97, 46.22], [-2.0, -4.61, 45.4], [-7.07, -2.38, 43.95], [-8.13, -4.27, 43.14], [-8.13, -0.5, 43.14], [-2.78, -3.14, 42.33], [-7.85, -0.91, 40.88], [-8.91, -2.8, 40.07], [-2.51, -3.55, 40.07], [-6.76, -3.18, 39.26], [-2.23, -3.96, 37.81], [-3.29, -5.85, 37.0], [-6.49, -3.59, 37.0], [-7.55, -1.7, 36.19], [-3.02, -2.54, 34.75], [-4.1, -4.43, 33.93], [-7.31, -2.14, 33.97], [-1.98, -4.82, 33.12], [-7.11, -2.6, 31.78], [-8.1, -4.6, 31.15], [-8.23, -0.89, 30.87], [-2.94, -3.6, 30.07]], "largest_force_eV_per_A": 0.046}, "run_times": ["structure search with the learned potential PET-MAD and D3 (236 atoms): 677 s on 16 vCPUs (AMD EPYC).", "r²SCAN+rVV10 potentials and edges of a bulk crystal in our DFT code, 2 runs (2 to 4 atoms): 6 to 8 s each on 16 vCPUs (Intel Xeon).", "HSE06 band edges of a bulk crystal in our DFT code, 2 runs (2 to 4 atoms): 7 to 8 s each on 16 vCPUs (Intel Xeon).", "r²SCAN+rVV10 relaxation of a slab in our DFT code, 3 runs (96 to 236 atoms): 66 to 893 s each on 16 vCPUs (AMD EPYC).", "r²SCAN+rVV10 single point of a slab in our DFT code, 3 runs (96 to 236 atoms): 43 to 398 s each on 16 vCPUs (AMD EPYC)."]}